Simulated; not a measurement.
{"series": "Adsorption of compounds of Ga on fluorinated α-Al₂O₃(0001), with 15.3 bridging F per nm²", "what_changes": "the ligands", "about": "These values are gathered from the members' own records, and the series may have further members that aren't given here. A pair of members is compared in the methods that have both. The methods disagree on it if two put it in opposite orders, each by more than any stated margin, and it's otherwise too close to tell if one is within that margin. Signs are counted likewise. A percentage is null where the mean size is within the margin. Agreement between methods doesn't show that they're right.", "quantities": [{"quantity": "adsorption energy, in eV", "methods_and_checks": ["Plane-wave PAW DFT, with one adsorbate in a periodic slab's cell. A learned potential proposed the poses, r²SCAN+rVV10 relaxed the best, and the other functionals took its lowest structure, which they relaxed again on metals and left as it was elsewhere, so another form may be lower in them. Each value is for the lowest structure found in which the adsorbate stays whole, counted from the clean slab and the free adsorbate, and is negative for binding. A member that reacted in every start, or in effect in its lowest structure, is missing. Reactions weren't searched for and no barrier was calculated, so a member with no remark on a lower product may be only metastable too. Members can also differ in their cell, as each one's coverage shows, and unlike surfaces in their slab's thickness and in how fully they're ended."], "members": [{"member": "GaCl3", "note": "0.7 per nm²; no bond to the surface; counted from the monomer, though its vapour can be largely dimers; its class is unchecked against measurements", "r²SCAN+rVV10": -0.39, "rev-vdW-DF2": -0.31, "RPBE-D3": -0.37, "HSE06-D3": -0.51, "ωB97M-V": -0.42}, {"member": "GaMe3", "note": "0.7 per nm²; no bond to the surface; its class is unchecked against measurements", "r²SCAN+rVV10": -0.4, "rev-vdW-DF2": -0.33, "RPBE-D3": -0.4, "HSE06-D3": -0.49, "ωB97M-V": -0.42}, {"member": "GaEt3", "note": "0.7 per nm²; no bond to the surface; its class is unchecked against measurements", "r²SCAN+rVV10": -0.58, "rev-vdW-DF2": -0.49, "RPBE-D3": -0.59, "HSE06-D3": -0.7, "ωB97M-V": -0.63}], "agreement": {"margin": 0.05, "all methods": {"on_each_member's_sign": {"agree": 3, "disagree": 0}, "on_each_pair's_order": {"agree": 2, "disagree": 0, "too_close_to_tell": 1}}, "rev-vdW-DF2 against r²SCAN+rVV10": {"on_each_member's_sign": {"agree": 3, "disagree": 0}, "on_each_pair's_order": {"agree": 2, "disagree": 0, "too_close_to_tell": 1}, "mean_difference": 0.08, "mean_absolute_difference_as_percent_of_the_mean_size": 17.5, "mean_absolute_difference_in_changes_between_members_as_percent_of_their_mean_size": 10.5}, "RPBE-D3 against r²SCAN+rVV10": {"on_each_member's_sign": {"agree": 3, "disagree": 0}, "on_each_pair's_order": {"agree": 2, "disagree": 0, "too_close_to_tell": 1}, "mean_difference": 0.00333, "mean_absolute_difference_as_percent_of_the_mean_size": 2.2, "mean_absolute_difference_in_changes_between_members_as_percent_of_their_mean_size": 15.8}, "HSE06-D3 against r²SCAN+rVV10": {"on_each_member's_sign": {"agree": 3, "disagree": 0}, "on_each_pair's_order": {"agree": 2, "disagree": 0, "too_close_to_tell": 1}, "mean_difference": -0.11, "mean_absolute_difference_as_percent_of_the_mean_size": 24.1, "mean_absolute_difference_in_changes_between_members_as_percent_of_their_mean_size": 15.8}, "ωB97M-V against r²SCAN+rVV10": {"on_each_member's_sign": {"agree": 3, "disagree": 0}, "on_each_pair's_order": {"agree": 2, "disagree": 0, "too_close_to_tell": 1}, "mean_difference": -0.0333, "mean_absolute_difference_as_percent_of_the_mean_size": 7.3, "mean_absolute_difference_in_changes_between_members_as_percent_of_their_mean_size": 15.8}}}]}